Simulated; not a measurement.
{"material": "amorphous Sr₄₀Si₃₈Al₂₂ oxide", "family": "silicate, aluminate and oxynitride glasses", "design": {"Al": 22, "Mg": 0, "Sr": 40, "La": 0, "Y": 0, "Sc": 0, "Ta": 0, "Ti": 0, "nitrogen": 0}, "nominal_atomic_percent": {"Sr": 16.06, "Si": 15.26, "Al": 8.84, "O": 59.84}, "method": "One small cell of this glass, which a learned potential quenched from the melt. r²SCAN in the DFT code relaxed the atoms without spin, in a cell whose volume the potential had set, and HSE06 was run on the result. A gap lies between a cell's highest filled and lowest empty levels at Γ, so tail and defect states count. The formation energy is from the elements' crystals and O₂ and N₂ molecules, with no correction. The quench is many orders of magnitude faster than any real melt's, and the glass has no hydrogen or pores, so a deposited film may be denser or lighter. This composition may crystallise or unmix when it is really melted.", "check_against_measurements": "None of these values has been checked against measurements.", "atoms_in_the_cell": {"Al": 8, "O": 49, "Si": 12, "Sr": 13}, "shows_crystalline_order": false, "formation_energy_ev_per_atom": -3.171, "r2scan_gap_ev": 4.112, "hse06_gap_ev": 5.117, "relaxation": {"converged": true, "steps": 7, "energy_change_ev": -0.102, "largest_force_left_ev_per_angstrom": 0.033}, "structure_from_the_learned_potential": {"cubic_cell_side_angstrom": 10.651, "positions_angstrom": {"Al": [[2.187, 1.416, 3.616], [1.551, 6.695, 2.102], [6.184, 4.253, 3.443], [7.364, 1.977, 6.437], [2.743, 10.406, 8.792], [10.11, 2.597, 4.622], [2.039, 6.059, 5.294], [0.72, 3.314, 1.73]], "O": [[0.897, 5.073, 1.477], [5.69, 7.561, 4.358], [10.019, 3.023, 2.89], [8.98, 7.409, 5.04], [4.787, 5.032, 4.181], [2.171, 2.53, 2.274], [0.465, 8.053, 2.733], [3.129, 9.167, 10.052], [1.649, 5.903, 3.671], [5.08, 9.248, 6.972], [2.623, 3.386, 9.396], [7.558, 3.122, 7.817], [7.359, 10.068, 0.93], [1.997, 4.726, 6.492], [5.818, 2.296, 5.641], [9.657, 7.588, 9.337], [8.542, 6.177, 1.289], [3.274, 7.345, 1.614], [2.004, 9.592, 7.442], [8.78, 1.683, 5.415], [7.432, 1.641, 10.072], [5.61, 5.8, 6.587], [0.307, 2.86, 0.016], [6.16, 0.131, 3.975], [0.036, 9.525, 4.864], [0.527, 2.876, 7.92], [9.925, 10.378, 2.453], [5.942, 10.068, 9.386], [7.655, 4.503, 4.307], [0.874, 7.268, 5.907], [8.565, 9.95, 9.205], [7.531, 7.805, 7.711], [5.757, 2.555, 3.06], [10.24, 4.049, 5.639], [3.285, 6.56, 9.673], [6.213, 4.805, 1.739], [4.119, 0.751, 8.113], [5.438, 3.425, 9.45], [0.964, 1.731, 4.857], [1.18, 7.464, 0.302], [10.434, 5.399, 7.835], [6.306, 6.79, 0.056], [3.506, 6.928, 5.6], [7.724, 4.385, 10.21], [3.748, 1.227, 4.428], [9.761, 8.931, 7.08], [1.904, 10.319, 3.255], [6.84, 0.484, 7.216], [1.501, 0.907, 9.257]], "Si": [[2.79, 7.701, 0.068], [0.436, 9.621, 3.243], [7.165, 5.571, 0.662], [0.502, 4.253, 6.986], [5.471, 10.525, 7.861], [10.229, 8.17, 5.659], [4.986, 6.32, 5.164], [6.996, 3.113, 9.38], [7.316, 10.631, 10.076], [8.786, 8.503, 8.38], [5.343, 1.514, 4.257], [1.297, 2.508, 9.403]], "Sr": [[8.038, 5.428, 6.559], [0.198, 0.545, 6.912], [7.124, 9.111, 5.522], [9.629, 5.56, 3.434], [5.311, 7.318, 8.526], [10.103, 5.268, 10.193], [1.276, 7.396, 8.282], [5.61, 8.288, 1.99], [4.168, 3.446, 7.361], [3.246, 9.382, 5.38], [3.878, 4.255, 0.597], [9.44, 8.527, 0.879], [8.028, 1.252, 2.505]]}}, "structure_relaxed_by_dft": {"cubic_cell_side_angstrom": 10.651, "positions_angstrom": {"Al": [[2.206, 1.409, 3.628], [1.563, 6.651, 2.124], [6.181, 4.273, 3.438], [7.366, 1.986, 6.437], [2.744, 10.392, 8.821], [10.135, 2.592, 4.638], [2.014, 6.018, 5.3], [0.744, 3.297, 1.746]], "O": [[0.955, 5.048, 1.441], [5.566, 7.657, 4.281], [10.038, 3.027, 2.911], [8.954, 7.42, 5.027], [4.783, 5.086, 4.133], [2.187, 2.501, 2.275], [0.505, 8.054, 2.721], [3.12, 9.126, 10.06], [1.618, 5.841, 3.682], [5.066, 9.251, 6.991], [2.607, 3.357, 9.432], [7.583, 3.141, 7.805], [7.393, 10.101, 0.918], [1.977, 4.703, 6.523], [5.819, 2.343, 5.662], [9.656, 7.601, 9.338], [8.541, 6.203, 1.288], [3.262, 7.293, 1.588], [2.024, 9.597, 7.449], [8.792, 1.69, 5.424], [7.405, 1.659, 10.047], [5.69, 5.931, 6.487], [0.292, 2.849, 0.035], [6.207, 0.178, 4.021], [0.083, 9.499, 4.88], [0.531, 2.852, 7.933], [9.939, 10.379, 2.51], [5.965, 10.05, 9.39], [7.646, 4.541, 4.298], [0.822, 7.202, 5.908], [8.585, 9.963, 9.205], [7.525, 7.847, 7.715], [5.784, 2.565, 3.079], [10.232, 4.044, 5.657], [3.272, 6.53, 9.659], [6.232, 4.808, 1.729], [4.123, 0.743, 8.167], [5.447, 3.474, 9.401], [0.982, 1.713, 4.881], [1.157, 7.434, 0.278], [10.41, 5.375, 7.864], [6.284, 6.776, 0.043], [3.47, 6.907, 5.618], [7.736, 4.398, 10.199], [3.774, 1.233, 4.443], [9.785, 8.91, 7.085], [1.933, 10.306, 3.263], [6.821, 0.502, 7.229], [1.484, 0.885, 9.276]], "Si": [[2.758, 7.654, 0.052], [0.468, 9.608, 3.257], [7.169, 5.584, 0.663], [0.478, 4.238, 7.008], [5.472, 10.522, 7.88], [10.217, 8.157, 5.649], [4.954, 6.372, 5.105], [7.001, 3.145, 9.352], [7.328, 0.001, 10.06], [8.792, 8.515, 8.377], [5.364, 1.544, 4.283], [1.279, 2.487, 9.436]], "Sr": [[8.053, 5.431, 6.531], [0.195, 0.53, 6.933], [7.075, 9.085, 5.519], [9.606, 5.554, 3.424], [5.309, 7.28, 8.5], [10.122, 5.283, 10.22], [1.264, 7.386, 8.262], [5.552, 8.31, 1.906], [4.076, 3.32, 7.395], [3.255, 9.366, 5.363], [3.874, 4.31, 0.58], [9.522, 8.595, 0.857], [8.037, 1.283, 2.512]]}}, "run_times": ["a learned potential's quench at 7 K/ps in LAMMPS, 4 melts to a run, 4 runs (398 to 401 atoms): 3,312 to 3,410 s each on 4 vCPUs (AMD EPYC).", "a learned potential's quench of 6 small cells in LAMMPS (82 atoms): 180 s on 4 vCPUs (AMD EPYC).", "r²SCAN relaxation, 6 runs (77 to 82 atoms): 24 to 38 s each on 16 vCPUs (AMD EPYC, Intel Xeon).", "r²SCAN single point, 6 runs (77 to 82 atoms): 7 to 12 s each on 16 vCPUs (AMD EPYC, Intel Xeon).", "HSE06 single point, 6 runs (77 to 82 atoms): 16 to 39 s each on 16 vCPUs (AMD EPYC, Intel Xeon)."]}